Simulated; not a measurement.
{"solid": "Ni3B", "about": "A crystal that was tested as a rival to conductors in their atomic layer deposition. It may be unstable, or no solid at these temperatures. It was relaxed from a database's structure, with no shaking. No other forms were searched, so this needn't be the lowest or the usual one.", "method": "Plane-wave PAW DFT, with no Hubbard U or spin–orbit coupling. rev-vdW-DF2 made the structures, and the other functionals are single points on those. Each energy had a search for lower electronic states, and is extrapolated to no smearing. optB88-vdW is close kin to rev-vdW-DF2, so their agreement shows little, and RPBE has no dispersion, which leaves layered and molecular crystals strained or unbound. Every functional's thermal terms come from rev-vdW-DF2's harmonic phonons (by phonopy), at a fixed volume, with no electronic, magnetic or configurational entropy. Melting, sublimation and other changes of phase are ignored.", "lab_check": "This sort of solid hasn't been checked against measurements here.", "formation_in_eV_an_atom": {"from": "solid Ni and α-boron", "static_energy": {"rev-vdW-DF2": -0.261, "r²SCAN+rVV10": -0.242, "optB88-vdW": -0.235, "RPBE": -0.25}, "agreement_on_that": "The methods agree on the sign, and range over 0.03 eV an atom, or 11% of their mean.", "enthalpy_at_298_K": {"rev-vdW-DF2": -0.268, "r²SCAN+rVV10": -0.25, "optB88-vdW": -0.242, "RPBE": -0.257}, "free_energy_at_200_°C": {"rev-vdW-DF2": -0.276, "r²SCAN+rVV10": -0.257, "optB88-vdW": -0.25, "RPBE": -0.265}, "free_energy_at_300_°C": {"rev-vdW-DF2": -0.278, "r²SCAN+rVV10": -0.259, "optB88-vdW": -0.252, "RPBE": -0.267}, "free_energy_at_400_°C": {"rev-vdW-DF2": -0.28, "r²SCAN+rVV10": -0.261, "optB88-vdW": -0.254, "RPBE": -0.269}}, "in_rev-vdW-DF2": {"space_group": "Pnma (62)", "volume_in_Å³_an_atom": 9.33, "shortest_distances_in_Å": {"B–B": 3.069, "B–Ni": 2.015, "Ni–Ni": 2.45}, "structure": {"cell": {"a_Å": 5.155, "b_Å": 6.609, "c_Å": 4.382, "alpha": 90.0, "beta": 90.0, "gamma": 90.0}, "fractional_positions": "Ni 0.8196 0.9375 0.6569; Ni 0.6804 0.0625 0.1569; Ni 0.3196 0.5625 0.8431; Ni 0.1804 0.4375 0.3431; Ni 0.0273 0.2500 0.8672; Ni 0.4727 0.7500 0.3672; Ni 0.5273 0.2500 0.6328; Ni 0.9727 0.7500 0.1328; Ni 0.8196 0.5625 0.6569; Ni 0.6804 0.4375 0.1569; Ni 0.3196 0.9375 0.8431; Ni 0.1804 0.0625 0.3431; B 0.1178 0.7500 0.5599; B 0.3822 0.2500 0.0599; B 0.6178 0.7500 0.9401; B 0.8822 0.2500 0.4401"}, "phonons": {"atoms_in_the_supercell": 64, "highest_in_cm⁻¹_with_no_LO–TO_splitting": 632, "zero_point_energy_in_eV_an_atom": 0.052, "entropy_at_298_K_in_J/K_a_mole_of_formula_units": 93.2}}, "run_times": ["rev-vdW-DF2 relaxation of a crystal (16 atoms): 15 s on 16 vCPUs (AMD EPYC).", "rev-vdW-DF2 single point, with a search for lower electronic states (16 atoms): 27 s on 16 vCPUs (AMD EPYC).", "r²SCAN+rVV10 single point, with a search for lower electronic states (16 atoms): 34 s on 16 vCPUs (AMD EPYC).", "optB88-vdW single point, with a search for lower electronic states (16 atoms): 19 s on 16 vCPUs (AMD EPYC).", "RPBE single point, with a search for lower electronic states (16 atoms): 18 s on 16 vCPUs (AMD EPYC).", "rev-vdW-DF2 forces for phonopy's finite displacements, in the DFT code (64 atoms): 253 s on 16 vCPUs (AMD EPYC)."]}